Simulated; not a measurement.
{"property": "how strain changes a point defect's energies", "host": "crystalline InGaZnO4 with Ga and Zn ordered", "formula": "InGaZnO4", "defect": "Sn on a site of In paired with a vacancy of Zn", "symbol": "Sn_In–v_Zn", "method": "Plane-wave PAW DFT, in a supercell of 168 sites with one k-point away from Γ, Gaussian smearing of 0.01 eV and no symmetry, at 0 K and without vibrations, dispersion or spin–orbit coupling. Each charge starts from its own lowest site, structure and spin, which a search of many sites, rebonded shapes and random moves had found in r²SCAN and HSE06, without strain and with an older build. HSE06 relaxed the atoms to 0.005 eV/Å without strain, and to 0.01 at each strain of the series. DD-r²SCAN and r²SCAN each moved the atoms again, without strain. Each method has its own lattice and elastic constants, and its cutoff's middle is 510 eV in HSE06, 570 eV in DD-r²SCAN and 570 eV in r²SCAN. DD-r²SCAN is a dielectric-dependent global hybrid on r²SCAN, whose 24.7% of exact exchange is the inverse of r²SCAN's optical permittivity. Each relaxed cell was searched for lower electronic states. A strained one starts from the unstrained structure and magnetic order, so another form may come lower under strain. Dipoles come from the stress less the perfect supercell's, averaged over the defect's own symmetry. Charged formation energies have Kumagai and Oba's correction, with r²SCAN's static permittivity and its slope in the strain. Their dipoles take the band edge's own slope, in place of the program's estimated offset.", "known_error": "Against measurements, and as a share of their mean size, HSE06 missed the volumes of 12 dopants in Si, Ge, GaAs and diamond by 20% on average, the pressure shifts of 16 levels in Si, Ge, GaAs and InP by 19%, and the traceless dipoles of 6 defects in Si and diamond by 26%, with every clear sign right. Most of those levels' shifts are largely the band's own. No other host was checked, and so no oxide or nitride.", "definitions": "Strain and stress are positive in tension. The conventional cell's a lies along x and its b in the plane of x and y, and tensors are listed as xx, yy, zz, yz, xz and xy. The elastic dipole is minus the formation energy's slope in the strain, with the atoms' chemical potentials fixed. The relaxation volume is that energy's slope in the pressure, where 1 Å³ is 6.24 meV/GPa. It's the crystal's change of volume at a fixed number of sites. An atom's listed neighbours are only its nearest, and may leave out bonds that are over about a tenth longer. So these volumes and the series leave out the new site that a vacancy's atom may take elsewhere, which its formation volume and enthalpy would include. A charged defect's values depend on where its electrons go, and have the Fermi level tied to the valence band's top unless they name the conduction band. Where a strain splits either edge, dipoles and slopes take its mean, while the series takes the highest valence state and the lowest conduction one. Under biaxial strain the crystal is a film on the named plane with a free face, and under uniaxial stress a bar along the named direction with free sides, both by linear elasticity. The values hold only for the printed form and its copies under the host's symmetry. Any form on an unlike site or along an unlike bond wasn't strained, though it can lie close in energy and have slopes of the other sign.", "notes": ["By the search it can also take the charge +1, at which it wasn't strained."], "host_crystal": {"space_group": "P2/m", "a_b_c_Å": {"HSE06": [5.751, 3.292, 8.862], "DD-r²SCAN": [5.718, 3.272, 8.774], "r²SCAN": [5.758, 3.296, 8.828]}, "β_in_HSE06_degrees": 103.1, "volume_per_atom_Å3": {"HSE06": 11.67, "DD-r²SCAN": 11.42, "r²SCAN": 11.65}, "bulk_modulus_GPa": {"HSE06": 171, "DD-r²SCAN": 189, "r²SCAN": 176}, "elastic_constants_in_HSE06_GPa": {"C11": 278, "C12": 146, "C13": 133, "C15": 8, "C22": 283, "C23": 132, "C25": -10, "C33": 206, "C35": 2, "C44": 73, "C46": -11, "C55": 71, "C66": 66}, "band_gap_eV": {"HSE06": 3.03, "DD-r²SCAN": 4.2, "r²SCAN": 1.79}, "gap_under_pressure_meV_per_GPa": {"HSE06": 23.1, "DD-r²SCAN": 23.0, "r²SCAN": 19.7}, "dipole_to_add_per_unit_charge_for_the_conduction_band_in_HSE06_eV": [6.1, 8.3, 1.0, 0.0, 0.0, 0.0]}, "states": [{"charge": -1, "net_spin_μB": 0, "structure_in_HSE06": {"point_group_within_0.1_Å": "1", "in_words": "One Sn has 6 O at 2.01 to 2.15 Å, and lies on a site of In, which in the perfect crystal has 6 neighbours at a mean 2.19 Å. A site of Zn, which in the perfect crystal has 5 neighbours at a mean 2.06 Å, is empty, with 4 O at 2.06 to 2.15 Å and 1 O at 2.59 Å from its middle.", "nearest_atoms_Å": ["Sn -0.46 0.81 -1.49", "O 0.46 -0.73 -0.58", "O 0.46 2.40 -0.52", "O -1.43 -0.72 -2.52", "O -0.61 0.92 1.99", "O -1.39 2.38 -2.50", "O -0.62 -2.56 1.96", "O -2.29 0.84 -0.41", "O 2.58 -0.81 1.83", "O 1.36 0.86 -2.64", "O 0.33 -0.82 4.06"]}, "Bader_charges_and_volumes_in_HSE06": "Sn +2.54 e and 10.2 Å³; the perfect host's Ga +1.99 e and 8.0 Å³; the perfect host's In +1.98 e and 11.6 Å³; the perfect host's O -1.33 e and 13.1 Å³; the perfect host's Zn +1.35 e and 9.8 Å³", "elastic_dipole_eV": {"HSE06": [-1.4, -0.9, -4.6, -0.3, -0.6, 0.1], "DD-r²SCAN": [-2.0, -1.3, -6.0, -0.3, -0.5, 0.1], "r²SCAN": [-2.5, -2.0, -6.4, -0.3, -0.3, 0.1]}, "relaxation_volume_Å3": {"HSE06": -2.8, "DD-r²SCAN": -3.2, "r²SCAN": -3.8}, "relaxation_volume_with_the_Fermi_level_at_the_conduction_band_Å3": {"HSE06": -6.5, "DD-r²SCAN": -6.9, "r²SCAN": -7.0}, "slopes_of_the_formation_energy": {"meV_per_%_of_biaxial_strain": {"(0 0 1)": {"HSE06": -36, "DD-r²SCAN": -40, "r²SCAN": -33}}, "meV_per_%_of_strain_under_uniaxial_stress": {"[1 0 0]": {"HSE06": -10, "DD-r²SCAN": -10, "r²SCAN": -8}}}}], "agreement_of_the_methods": "Each of the defect's volumes and slopes has 3 methods. Of the 4 that aren't close to zero, they agree on every sign, and their range is a median 17% of the largest size.", "series_in_HSE06": {"hydrostatic_pressure": {"volume_change_%": [-1.5, 0.0, 1.5], "pressure_GPa": [2.68, 0.0, -2.45], "band_gap_eV": [3.092, 3.032, 2.974], "charge_-1": {"change_in_formation_energy_meV": [-59, 0, 34], "mean_distance_from_Sn_to_its_6_nearest_O_Å": [2.083, 2.09, 2.096], "mean_distance_from_an_empty_site_of_Zn_to_its_neighbours_Å": [2.171, 2.202, 2.234]}}, "biaxial_strain_on_(0 0 1)": {"strain_%": [-2.0, -1.0, 0.0, 1.0, 2.0], "stress_GPa": [-5.47, -2.64, 0.0, 2.47, 4.77], "volume_change_per_unit_strain": 0.71, "band_gap_eV": [3.303, 3.166, 3.032, 2.904, 2.783], "rise_of_the_valence_top_beyond_its_mean_slope_meV": [0, 0, 0, -1, -5], "charge_-1": {"change_in_formation_energy_meV": [50, 31, 0, -40, -86], "mean_distance_from_Sn_to_its_6_nearest_O_Å": [2.073, 2.081, 2.09, 2.098, 2.106], "mean_distance_from_an_empty_site_of_Zn_to_its_neighbours_Å": [2.187, 2.195, 2.202, 2.21, 2.218]}}, "uniaxial_stress_along_[1 0 0]": {"strain_%": [-1.0, 0.0, 1.0], "stress_GPa": [-1.73, 0.0, 1.7], "volume_change_per_unit_strain": 0.24, "band_gap_eV": [3.063, 3.032, 3.002], "charge_-1": {"change_in_formation_energy_meV": [9, 0, -10], "mean_distance_from_Sn_to_its_6_nearest_O_Å": [2.086, 2.09, 2.093], "mean_distance_from_an_empty_site_of_Zn_to_its_neighbours_Å": [2.199, 2.202, 2.206]}}}, "run_times": ["HSE06 relaxation and search for lower states of the perfect supercell, in the DFT code (168 atoms): 39 s on one H100.", "HSE06 relaxation and search for lower states, in the DFT code (167 atoms): 42 s on one H200.", "HSE06 relaxations and searches for lower states under strain of the perfect supercell, in the DFT code, 3 runs (168 atoms): 62 to 110 s each on one H200.", "HSE06 relaxations and searches for lower states under strain, in the DFT code (167 atoms): 205 s on one H200.", "DD-r²SCAN relaxation and search for lower states of the perfect supercell, in the DFT code (168 atoms): 48 s on one H200.", "DD-r²SCAN relaxation and search for lower states, in the DFT code (167 atoms): 42 s on one H200.", "r²SCAN relaxation and search for lower states of the perfect supercell, in the DFT code (168 atoms): 88 s on 16 vCPUs (AMD EPYC).", "r²SCAN relaxation and search for lower states, in the DFT code (167 atoms): 144 s on 16 vCPUs (Intel Xeon)."]}